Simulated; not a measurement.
{"material": "C2/c BiO₂(111) on R-3m TlSbTe₂(0001)", "family": "junctions of semiconductors and insulators", "design": {"substrate": "TlSbTe2", "film": "BiO2", "fit": 1}, "method": "One abrupt interface between two stoichiometric slabs in vacuum, at 0 K, with the film strained to the substrate. Indices are on the axes of each space group's standard setting. Each crystal was relaxed beforehand in r²SCAN+rVV10 in VASP. The learned potential PET-MAD ranked its faces and endings, and with D3 chose the arrangement, and but for magnetic metals and some other magnets set the film's thinning and inner displacements and each slab's far face, which DFT holds as they are. r²SCAN+rVV10 in our DFT code (PAW, 480 eV, dipole correction) relaxed up to 6 Å on each side of the interface, and the same atoms of each slab alone, for up to three pairs of endings. The values are those of the pair with the highest work of separation less the cost of its two cuts, which is the potential's less what the bare slabs gain in DFT. Band edges are those of the unstrained bulk crystals in HSE06, plus any spin–orbit shift, lined up by the atoms' potentials in each slab's middle, and followed to the interface along any field there. The spin–orbit shifts of TlSbTe₂ and BiO₂ are HSE06's own, on that build. They're how far the whole zone's edges move, against the mean potential, when the coupling is turned on.", "check_against_measurements": {"summary": "The valence offsets were compared with published measurements on 103 pairs, whatever face was measured, and the conduction offsets on 40, many of them derived from measured gaps. They were 0.91 and 0.93 eV off (root mean square). Half of the valence offsets were within 0.38 eV, but 19 missed by over 1 eV, and the worst by 3.9 eV. Sorted afterwards, those with a face that is said to be made neutral by a partly filled plane, or with a warning of a field, did no better than predicting no change, and those with a gap of over 6 eV were about 1.2 eV off. The work and the dipole are unchecked. About a fifth of the library was added after this comparison: most of its magnets, ordered alloys and semimetals, every crystal of over 24 atoms, and those with Pr, Nd or a noble gas.", "properties": {"valence offset": {"bar": "missed, with a mean error in a change of 0.92 eV, against a bar of 0.35 and 1.76 for predicting no change", "least_change_taken_as_resolved": "0.95 eV"}, "conduction offset": {"bar": "missed, with a mean error in a change of 0.70 eV, against a bar of 0.35 and 1.42 for predicting no change", "least_change_taken_as_resolved": "0.95 eV"}}}, "known_limit": "Our DFT code often warns that a k-mesh, which is shifted off Γ, lacks the crystal's symmetry. For 107 bulk crystals with that warning, the HSE06 gaps were within 0.1 eV of VASP's. Its effect on the slabs is untested.", "warnings": ["Nothing tests how far the two crystals would react in time, or whether this interface could be grown. Other faces, endings or oxygen contents can give very different values."], "caution": "Some of these results are doubtful; see the notes after them.", "substrate": {"formula": "TlSbTe2", "space_group": "R-3m", "lattice_lengths_A": [4.449, 4.449, 23.265], "face": "(0001)", "cells_in_the_ending": 2, "outer_planes_before_relaxing": "Tl, Te₂ at 2.2 Å", "on_the_relaxed_bare_face": "each element's outermost atom lies at a depth of 0.0 Å for Tl, 1.9 Å for Te and 3.5 Å for Sb", "hse06_gap_eV": null, "r2scan_rvv10_gap_without_spin_orbit_coupling_eV": 0.17, "spin_orbit_coupling_included": true, "bare_ionisation_energy_eV": null, "bare_electron_affinity_eV": null}, "film": {"formula": "BiO2", "space_group": "C2/c", "lattice_lengths_A": [12.357, 5.165, 5.562], "face": "(111)", "cells_in_the_ending": 1, "outer_planes_before_relaxing": "O₂, O at 0.5 Å, Bi₄O₂ at 1.3 Å, O at 2.1 Å", "on_the_relaxed_bare_face": "each element's outermost atom lies at a depth of 0.0 Å for O and 1.1 Å for Bi", "note": "The lattice lengths are the unstrained crystal's, and the bare levels the strained film's.", "hse06_gap_eV": 2.27, "r2scan_rvv10_gap_without_spin_orbit_coupling_eV": 1.63, "spin_orbit_coupling_included": true, "bare_ionisation_energy_eV": 8.35, "bare_electron_affinity_eV": 6.08}, "fit": "2 cells of BiO₂(111) on 6 of TlSbTe₂(0001), with [01-1] along [1-100], in 102.8 Å² and 216 atoms; the film is strained by +3.2% and −1.9% in the plane and −0.1% along its normal", "values": {"valence_offset_eV": null, "conduction_offset_eV": null, "work_of_separation_J_per_m2": 0.67, "shortest_distance_across_A": 2.16, "interface_dipole_eV": 2.17, "alignment": null}, "standard_errors": {"valence_offset_eV": null, "conduction_offset_eV": null, "interface_dipole_eV": 0.2}, "definitions": {"valence_offset_eV": "The film's valence edge less the substrate's.", "conduction_offset_eV": "The film's conduction edge less the substrate's.", "work_of_separation_J_per_m2": "The energy to part the interface into two relaxed slabs, with the film still strained.", "shortest_distance_across_A": "The shortest distance between an atom of the substrate and one of the film.", "interface_dipole_eV": "How far joining raises the film's levels against the substrate's, from where a common vacuum level puts them.", "standard_errors": "Rough allowances for tied endings, a field in a slab, charge in r²SCAN's bands or a semimetal's gap on the k-mesh. They aren't statistical, and leave out the method's own error."}, "search": ["the learned potential PET-MAD, with D3's dispersion, relaxed 32 placings, and has a work of separation of 0.80 J/m² for this one", "TlSbTe₂(0001) is made neutral by a partly filled outer plane, and ends, before relaxing and in 2 cells of its face, in Tl, Te₂ at 2.2 Å", "BiO₂ ends, before relaxing and in one cell of its face, in O₂, O at 0.5 Å, Bi₄O₂ at 1.3 Å, O at 2.1 Å"], "other_endings": [], "bonding": "shortest distance across 2.16 Å (O–Tl, the film's atom first); contacts within 1.17 times their covalent radii and 0.7 Å of both atoms' shortest: O–Tl 3.9 per nm² at 2.16–2.39 Å", "structure": {"cell_A": [[-6.673, -3.853, 0.0], [6.673, -11.558, 0.0], [0.0, 0.0, 57.6]], "symbols": "Tl Te Te Sb Sb Te Te Tl Tl Te Te Sb Sb Te Te Tl Tl Te Te Sb Sb Te Te Tl Tl Te Te Sb Sb Te Te Tl Tl Te Te Sb Sb Te Te Tl Tl Te Te Sb Sb Te Te Tl Tl Te Te Sb Sb Te Te Tl Tl Te Te Sb Sb Te Te Tl Tl Te Te Sb Sb Te Te Tl O O O Bi O Bi Bi O Bi O O O O O O Bi O Bi Bi O Bi O O O O O O Bi O Bi Bi O Bi O O O O O O Bi O Bi Bi O Bi O O O O O O Bi O Bi Bi O Bi O O O O O O Bi O Bi Bi O Bi O O O O O O Bi O Bi Bi O Bi O O O O O O Bi O Bi Bi O Bi O O O O O O Bi O Bi Bi O Bi O O O O O O Bi O Bi Bi O Bi O O O O O O Bi O Bi Bi O Bi O O O O O O Bi O Bi Bi O Bi O O O", "substrate_atoms": 72, "positions_from_the_learned_potential_A": [[0.03, -7.7, 7.12], [-2.24, -8.99, 9.02], [0.02, -5.13, 9.07], [2.17, -6.46, 10.96], [-2.25, -6.43, 10.63], [0.0, -7.71, 12.54], [-4.45, -7.71, 12.54], [0.0, -5.14, 14.7], [-2.22, -8.99, 14.7], [-2.22, -6.42, 16.86], [2.22, -6.42, 16.86], [-4.45, -7.71, 18.58], [0.0, -7.71, 18.58], [0.0, -5.14, 20.3], [-2.22, -8.99, 20.3], [2.22, -6.42, 22.46], [-2.22, -6.42, 22.46], [0.01, -7.71, 24.62], [-4.43, -7.71, 24.6], [-2.06, -8.94, 26.21], [-0.07, -5.04, 26.42], [2.35, -6.48, 28.21], [-2.24, -6.47, 28.0], [0.06, -6.99, 29.79], [-2.2, -3.85, 7.12], [-4.46, -5.14, 9.02], [-2.21, -1.28, 9.07], [-0.05, -2.6, 10.96], [2.2, -14.14, 10.63], [-2.22, -3.85, 12.54], [-6.67, -3.85, 12.54], [-2.22, -1.28, 14.7], [-4.45, -5.14, 14.7], [-4.45, -2.57, 16.86], [0.0, -2.57, 16.86], [-6.67, -3.85, 18.58], [-2.22, -3.85, 18.58], [-2.22, -1.28, 20.3], [-4.45, -5.14, 20.3], [0.0, -2.57, 22.46], [-4.45, -2.57, 22.46], [-2.19, -3.86, 24.64], [6.66, -11.55, 24.62], [-4.6, -5.15, 26.24], [4.43, -12.85, 26.51], [0.01, -2.53, 28.1], [2.12, -14.15, 28.0], [-2.23, -4.01, 30.22], [2.25, -11.55, 7.12], [-0.01, -12.85, 9.02], [2.24, -8.98, 9.07], [4.4, -10.31, 10.96], [-0.03, -10.29, 10.63], [2.22, -11.56, 12.54], [-2.22, -11.56, 12.54], [2.22, -8.99, 14.7], [0.0, -12.84, 14.7], [0.0, -10.27, 16.86], [4.45, -10.27, 16.86], [-2.22, -11.56, 18.58], [2.22, -11.56, 18.58], [2.22, -8.99, 20.3], [0.0, -12.84, 20.3], [4.45, -10.27, 22.46], [0.0, -10.27, 22.46], [2.2, -11.57, 24.63], [4.42, -7.69, 24.58], [0.09, -12.73, 26.31], [2.28, -8.98, 26.59], [4.41, -10.3, 28.23], [0.0, -10.25, 28.12], [2.27, -11.68, 29.76], [2.15, -6.77, 50.3], [1.2, -3.52, 50.48], [-1.62, -4.26, 49.99], [2.58, -4.58, 49.25], [-2.83, -6.6, 49.53], [2.98, -8.43, 49.42], [-0.2, -10.48, 49.18], [-1.11, -8.77, 49.78], [-0.34, -6.77, 49.27], [-2.17, -11.09, 48.43], [1.32, -7.99, 48.15], [0.52, -4.5, 48.08], [-3.0, -4.63, 47.2], [-0.9, -7.1, 47.18], [-3.83, -7.64, 46.83], [0.96, -8.19, 46.05], [1.86, -6.2, 46.02], [-2.42, -6.31, 45.97], [0.9, -4.37, 45.99], [3.28, -8.31, 46.01], [-2.49, -10.18, 45.92], [-1.05, -4.9, 45.21], [-4.04, -5.51, 44.88], [-1.83, -7.9, 44.7], [1.52, -4.18, 43.98], [3.73, -6.57, 43.81], [0.75, -7.18, 43.48], [-4.47, -5.77, 42.78], [-0.26, -9.55, 42.71], [2.14, -5.77, 42.69], [-1.2, -7.7, 42.69], [-2.14, -5.85, 42.67], [-1.27, -3.85, 42.6], [-3.15, -8.22, 41.9], [0.54, -4.98, 41.57], [2.74, -7.37, 41.39], [-0.58, -7.5, 40.67], [-1.71, -4.11, 40.49], [-1.35, -10.49, 40.16], [0.1, -5.24, 39.47], [0.97, -3.23, 39.4], [0.03, -9.09, 39.37], [3.37, -7.16, 39.38], [2.43, -5.32, 39.36], [-3.38, -7.17, 39.29], [1.42, -7.69, 38.59], [-1.57, -8.29, 38.26], [-2.7, -4.91, 38.08], [3.99, -6.96, 37.36], [-3.81, -7.43, 37.18], [-0.12, -4.18, 36.85], [-2.04, -8.58, 36.18], [-1.11, -6.56, 35.97], [1.25, -2.82, 36.06], [-2.03, -4.71, 36.09], [0.31, -8.65, 35.9], [1.21, -6.65, 35.83], [-3.99, -5.35, 35.11], [3.12, -7.77, 34.77], [1.86, -4.41, 34.78], [-1.49, -4.56, 33.98], [0.86, -6.78, 33.67], [-2.15, -7.87, 33.75], [2.82, -8.16, 32.69], [-2.94, -10.09, 32.27], [-1.02, -6.36, 32.83], [-4.1, -8.17, 32.72], [1.21, -2.45, 32.78], [-0.77, -10.06, 32.77], [-0.21, -5.24, 31.27], [-2.97, -5.95, 31.96], [-0.6, -8.07, 31.51], [-1.19, -0.99, 50.3], [4.54, -9.3, 50.48], [1.72, -10.04, 49.99], [5.92, -10.36, 49.25], [0.5, -12.38, 49.53], [-0.35, -2.65, 49.42], [-3.53, -4.7, 49.18], [-4.45, -2.99, 49.78], [3.0, -12.55, 49.27], [-5.5, -5.31, 48.43], [-2.02, -2.21, 48.15], [3.86, -10.28, 48.08], [0.34, -10.41, 47.2], [2.44, -12.88, 47.18], [-0.49, -13.42, 46.83], [-2.38, -2.42, 46.05], [5.2, -11.98, 46.02], [0.91, -12.09, 45.97], [4.23, -10.15, 45.99], [-0.06, -2.53, 46.01], [-5.82, -4.4, 45.92], [2.28, -10.68, 45.21], [-0.7, -11.29, 44.88], [1.51, -13.68, 44.7], [4.86, -9.96, 43.98], [0.4, -0.79, 43.81], [4.09, -12.96, 43.48], [-1.13, -11.55, 42.78], [-3.6, -3.77, 42.71], [5.47, -11.55, 42.69], [2.13, -13.48, 42.69], [1.19, -11.63, 42.67], [2.06, -9.63, 42.6], [0.18, -14.0, 41.9], [3.87, -10.75, 41.57], [-0.6, -1.59, 41.39], [2.76, -13.28, 40.67], [1.63, -9.89, 40.49], [-4.69, -4.72, 40.16], [3.44, -11.02, 39.47], [4.31, -9.01, 39.4], [-3.3, -3.31, 39.37], [0.03, -1.38, 39.38], [5.77, -11.1, 39.36], [-0.04, -12.94, 39.29], [-1.92, -1.91, 38.59], [1.77, -14.07, 38.26], [0.64, -10.69, 38.08], [0.66, -1.18, 37.36], [-0.47, -13.21, 37.18], [3.22, -9.96, 36.85], [1.25, -14.33, 36.21], [2.17, -12.36, 36.03], [4.58, -8.55, 36.11], [1.25, -10.49, 36.09], [-3.04, -2.92, 35.98], [4.48, -12.46, 36.08], [-0.69, -11.1, 35.22], [-0.38, -1.93, 34.95], [5.16, -10.25, 34.88], [1.79, -10.32, 34.06], [4.08, -12.63, 33.92], [0.99, -13.42, 33.6], [-0.95, -2.32, 32.92], [-0.09, -0.32, 32.27], [2.38, -11.97, 32.87], [5.71, -10.16, 32.92], [-1.57, -12.13, 32.42], [-4.31, -4.6, 33.03], [3.76, -10.46, 32.1], [0.99, -11.04, 31.51], [2.97, -13.17, 31.28]], "relaxed_positions_A": [[0.03, -7.7, 7.12], [-2.24, -8.99, 9.02], [0.02, -5.13, 9.07], [2.17, -6.46, 10.96], [-2.25, -6.43, 10.63], [0.0, -7.71, 12.54], [-4.45, -7.71, 12.54], [0.0, -5.14, 14.7], [-2.22, -8.99, 14.7], [-2.22, -6.42, 16.86], [2.22, -6.42, 16.86], [-4.45, -7.71, 18.58], [0.0, -7.71, 18.58], [0.0, -5.14, 20.3], [-2.22, -8.99, 20.3], [2.22, -6.42, 22.46], [-2.22, -6.42, 22.46], [0.04, -7.68, 24.62], [-4.5, -7.74, 24.59], [-2.04, -8.89, 26.22], [-0.02, -5.0, 26.42], [2.34, -6.45, 28.21], [-2.28, -6.47, 28.06], [0.05, -6.91, 29.76], [-2.2, -3.85, 7.12], [-4.46, -5.14, 9.02], [-2.21, -1.28, 9.07], [-0.05, -2.6, 10.96], [2.2, -14.14, 10.63], [-2.22, -3.85, 12.54], [-6.67, -3.85, 12.54], [-2.22, -1.28, 14.7], [-4.45, -5.14, 14.7], [-4.45, -2.57, 16.86], [0.0, -2.57, 16.86], [-6.67, -3.85, 18.58], [-2.22, -3.85, 18.58], [-2.22, -1.28, 20.3], [-4.45, -5.14, 20.3], [0.0, -2.57, 22.46], [-4.45, -2.57, 22.46], [-2.18, -3.86, 24.66], [6.64, -11.55, 24.6], [-4.61, -5.08, 26.23], [4.41, -12.86, 26.44], [0.02, -2.53, 28.09], [2.1, -14.21, 27.96], [-2.3, -3.87, 30.15], [2.25, -11.55, 7.12], [-0.01, -12.85, 9.02], [2.24, -8.98, 9.07], [4.4, -10.31, 10.96], [-0.03, -10.29, 10.63], [2.22, -11.56, 12.54], [-2.22, -11.56, 12.54], [2.22, -8.99, 14.7], [0.0, -12.84, 14.7], [0.0, -10.27, 16.86], [4.45, -10.27, 16.86], [-2.22, -11.56, 18.58], [2.22, -11.56, 18.58], [2.22, -8.99, 20.3], [0.0, -12.84, 20.3], [4.45, -10.27, 22.46], [0.0, -10.27, 22.46], [2.28, -11.52, 24.6], [4.42, -7.7, 24.61], [-0.01, -12.74, 26.31], [2.29, -9.01, 26.49], [4.55, -10.21, 28.07], [-0.07, -10.23, 28.04], [2.3, -11.63, 29.71], [2.16, -6.79, 50.33], [1.22, -3.54, 50.5], [-1.6, -4.29, 50.01], [2.59, -4.6, 49.27], [-2.82, -6.63, 49.55], [3.0, -8.45, 49.44], [-0.18, -10.5, 49.2], [-1.1, -8.79, 49.81], [-0.33, -6.79, 49.29], [-2.15, -11.11, 48.45], [1.33, -8.01, 48.17], [0.53, -4.53, 48.1], [-2.98, -4.65, 47.22], [-0.88, -7.12, 47.2], [-3.81, -7.66, 46.85], [0.97, -8.22, 46.08], [1.88, -6.22, 46.04], [-2.41, -6.33, 45.99], [0.91, -4.39, 46.02], [3.29, -8.33, 46.03], [-2.47, -10.2, 45.94], [-1.04, -4.93, 45.23], [-4.02, -5.53, 44.91], [-1.82, -7.93, 44.72], [1.54, -4.2, 44.01], [3.75, -6.59, 43.83], [0.76, -7.2, 43.5], [-4.45, -5.8, 42.8], [-0.25, -9.57, 42.73], [2.15, -5.8, 42.71], [-1.19, -7.72, 42.71], [-2.13, -5.87, 42.69], [-1.26, -3.87, 42.62], [-3.14, -8.24, 41.92], [0.55, -5.0, 41.59], [2.75, -7.39, 41.41], [-0.56, -7.52, 40.69], [-1.69, -4.13, 40.52], [-1.34, -10.52, 40.19], [0.12, -5.26, 39.49], [0.99, -3.26, 39.42], [0.05, -9.11, 39.4], [3.38, -7.19, 39.4], [2.44, -5.34, 39.38], [-3.36, -7.19, 39.31], [1.43, -7.71, 38.61], [-1.55, -8.32, 38.28], [-2.68, -4.93, 38.1], [4.01, -6.99, 37.38], [-3.79, -7.45, 37.2], [-0.1, -4.2, 36.87], [-2.02, -8.58, 36.18], [-1.09, -6.58, 36.05], [1.26, -2.84, 36.06], [-2.02, -4.72, 36.1], [0.34, -8.66, 35.96], [1.22, -6.65, 35.83], [-3.98, -5.33, 35.15], [3.13, -7.78, 34.81], [1.89, -4.43, 34.78], [-1.48, -4.57, 34.01], [0.84, -6.81, 33.72], [-2.14, -7.79, 33.8], [2.87, -8.12, 32.71], [-2.9, -10.06, 32.35], [-1.0, -6.34, 32.82], [-4.05, -8.13, 32.72], [1.23, -2.44, 32.84], [-0.68, -10.03, 32.81], [-0.14, -5.22, 31.32], [-2.95, -5.96, 31.98], [-0.57, -8.04, 31.5], [-1.18, -1.01, 50.33], [4.55, -9.32, 50.5], [1.73, -10.07, 50.01], [5.93, -10.38, 49.27], [0.52, -12.4, 49.55], [-0.34, -2.68, 49.44], [-3.52, -4.72, 49.2], [-4.43, -3.01, 49.81], [3.01, -12.57, 49.29], [-5.49, -5.33, 48.45], [-2.01, -2.23, 48.17], [3.87, -10.3, 48.1], [0.35, -10.43, 47.22], [2.45, -12.9, 47.2], [-0.48, -13.44, 46.85], [-2.36, -2.44, 46.08], [5.21, -12.0, 46.04], [0.93, -12.11, 45.99], [4.25, -10.17, 46.02], [-0.04, -2.55, 46.03], [-5.81, -4.42, 45.94], [2.3, -10.71, 45.23], [-0.68, -11.31, 44.91], [1.52, -13.71, 44.72], [4.87, -9.98, 44.01], [0.41, -0.82, 43.83], [4.1, -12.98, 43.5], [-1.12, -11.58, 42.8], [-3.58, -3.79, 42.73], [5.49, -11.58, 42.71], [2.15, -13.5, 42.71], [1.21, -11.65, 42.69], [2.08, -9.65, 42.62], [0.2, -14.02, 41.92], [3.89, -10.78, 41.59], [-0.58, -1.61, 41.41], [2.77, -13.3, 40.69], [1.65, -9.91, 40.52], [-4.67, -4.74, 40.19], [3.45, -11.04, 39.49], [4.32, -9.03, 39.42], [-3.29, -3.34, 39.4], [0.05, -1.41, 39.4], [5.78, -11.12, 39.38], [-0.03, -12.97, 39.31], [-1.91, -1.93, 38.61], [1.78, -14.09, 38.28], [0.65, -10.71, 38.1], [0.67, -1.21, 37.38], [-0.46, -13.23, 37.2], [3.23, -9.98, 36.87], [1.28, -14.34, 36.22], [2.18, -12.36, 36.12], [4.6, -8.57, 36.13], [1.26, -10.5, 36.11], [-3.03, -2.92, 36.04], [4.5, -12.46, 36.09], [-0.68, -11.1, 35.28], [-0.39, -1.95, 34.98], [5.19, -10.25, 34.91], [1.81, -10.34, 34.11], [4.07, -12.66, 33.97], [1.03, -13.41, 33.65], [-0.94, -2.31, 32.94], [-0.05, -0.33, 32.38], [2.4, -11.97, 32.87], [5.76, -10.13, 32.94], [-1.55, -12.08, 32.52], [-4.28, -4.59, 33.04], [3.8, -10.44, 32.16], [0.96, -11.03, 31.6], [3.0, -13.18, 31.33]], "largest_force_eV_per_A": 0.041}, "notes_on_the_results": {"warnings": ["TlSbTe₂'s bare levels, and so the dipole, are those of its partly filled plane, and may be far from a real surface's. So may the line-up, where the crystals hardly bond.", "Over the whole zone, and with spin–orbit coupling, HSE06 leaves TlSbTe₂ next to no gap, so it has no band edges to line up.", "The crystals have begun to react or mix, and the values include that. These atoms have lost at least half of their shortest bonds to their own crystal, and are bonded to the other: 1 O of BiO₂ (from Bi to Tl).", "The comparison with measurements had no search of the whole zone, and took every spin–orbit shift from r²SCAN, so it doesn't test how the edges of BiO₂ are found here."], "why_null": "Values of hse06_gap_eV, bare_ionisation_energy_eV, bare_electron_affinity_eV, valence_offset_eV, conduction_offset_eV and alignment that aren't known to be sound are left out."}, "run_times": ["structure search with the learned potential PET-MAD and D3 (216 atoms): 610 s on 16 vCPUs (AMD EPYC).", "r²SCAN+rVV10 potentials and edges of a bulk crystal in our DFT code, 2 runs (4 to 12 atoms): 5 to 20 s each on 16 vCPUs (AMD EPYC, Intel Xeon).", "HSE06 band edges of a bulk crystal in our DFT code, 2 runs (4 to 12 atoms): 8 to 13 s each on 16 vCPUs (AMD EPYC, Intel Xeon).", "r²SCAN+rVV10 relaxation of a slab in our DFT code, 3 runs (72 to 216 atoms): 116 to 1,182 s each on 16 vCPUs (AMD EPYC, Intel Xeon).", "r²SCAN+rVV10 single point of a slab in our DFT code (216 atoms): 471 s on 60 vCPUs (AMD EPYC).", "r²SCAN+rVV10 single point of a slab in our DFT code, 2 runs (72 to 144 atoms): 59 to 120 s each on 16 vCPUs (AMD EPYC).", "HSE06 band edges of TlSbTe₂, at listed points and over the zone, in our DFT code (4 atoms): 15 s on 16 vCPUs (AMD EPYC).", "HSE06 band edges of TlSbTe₂ over the zone, without and with spin–orbit coupling, each started from r²SCAN, in our DFT code (4 atoms): 161 s on 16 vCPUs (Intel Xeon).", "HSE06 band edges of BiO₂, at listed points and over the zone, in our DFT code (12 atoms): 24 s on 16 vCPUs (AMD EPYC).", "HSE06 band edges of BiO₂ over the zone, without and with spin–orbit coupling, each started from r²SCAN, in our DFT code (12 atoms): 175 s on 16 vCPUs (Intel Xeon)."]}